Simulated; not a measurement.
{"formula": "SrAl3CmO7", "space_group": "Cmm2", "property": "orbital make-up of the electronic states", "method": {"name": "r²SCAN, with Löwdin's projections of the states", "program": "our DFT code", "known_error": "In our tests on 61 crystals, our DFT code and VASP agreed within 0.05 eV on a centre and 1 point on a share nine times in ten, but another choice of orbitals often changes a share by 10 to 60% of itself, and typically moves a centre by 0.1 eV, or by 0.3 for an early metal's d and 0.7 for a metal's p."}, "notes": ["Our DFT code projects the states on free atoms' orbitals, made orthogonal by Löwdin's method, and our own script averages over energy, so counts and shares are approximate.", "A shell's centre is the mean energy of the middle 80% of its filled states, over all its element's atoms, and its marks are the means around their 10% and 90% points. Its count includes its share of the bonds, so a formally empty shell has one too.", "What a shell has below the lowest energy that is counted, as in the 2s bands of N, O and F, is left out, so its count can be short.", "Energies are from the valence-band top, and states are counted down to −12 eV. A shell may have gaps between its marks, so its centre is a mean and needn't be a level. Weight in a distant band can pull a mark far out, and the centre too.", "In reality the 5f states of Cm are much changed by spin–orbit coupling and by correlation, which are left out, so their figures are only a rough guide.", "The shares of the highest filled and the lowest empty state are means over any states that are degenerate with them. Those within 0.3 eV can differ, since a flatter band nearby can outweigh that state.", "The rest of the states lies in shells that aren't named, such as most elements' outer s, or in no orbital, as between the atoms. At the lowest empty state it is so large that the named shells are a poor description. Most metals' empty p shells aren't projected on, so their neighbours' counts and shares take in part of that weight.", "The empty d shell of Sr is projected on for the shares, and not for the counts.", "The d shells of Sr and Cm are wide enough to take in part of the neighbours' states, so their weight in the filled states can be too high.", "The remaining notes are on the crystal's structure and ground state.", "Nearly all the compounds of Cm from which the hull is built are copies of like elements' compounds, so a missing competing phase is likelier than usual.", "The gap in r²SCAN is typically 20 to 30% too narrow, by our tests.", "With spin–orbit coupling a gap in r²SCAN is usually too narrow, so it needn't be nearer the real one than the gap without.", "r²SCAN can choose the wrong magnetic order, or give one to a crystal that really has none."], "values": {"filled_shells": {"Al 3p": {"electrons_per_atom": 0.7, "centre_eV": -3.48, "lower_mark_eV": -4.8, "upper_mark_eV": -2.0}, "Cm 6d": {"electrons_per_atom": 1.1, "centre_eV": -2.78, "lower_mark_eV": -4.8, "upper_mark_eV": -1.2}, "Cm 5f": {"electrons_per_atom": 7.1, "centre_eV": -0.66, "lower_mark_eV": -1.9, "upper_mark_eV": -0.1}, "O 2p": {"electrons_per_atom": 5.2, "centre_eV": -2.45, "lower_mark_eV": -4.6, "upper_mark_eV": -1.0}}, "shares_within_0.3_eV_of_the_valence_band_top_percent": {"Cm 5f": 62, "O 2p": 34, "Cm 6d": 1, "Al 3p": 1, "Sr 4d": 1, "the rest": 2}, "shares_within_0.3_eV_of_the_conduction_band_bottom_percent": {"Cm 5f": 78, "O 2p": 2, "Al 3p": 2, "Cm 6d": 2, "Sr 4d": 1, "the rest": 15}, "shares_of_the_highest_filled_state_percent": {"Cm 5f": 58, "O 2p": 38, "Cm 6d": 1, "Sr 4d": 1, "Al 3p": 1, "the rest": 1}, "shares_of_the_lowest_empty_state_percent": {"Cm 6d": 7, "Cm 5f": 5, "O 2p": 4, "Sr 4d": 3, "Al 3p": 1, "the rest": 81}}, "structure": {"cell": {"a": 11.061, "b": 11.122, "c": 5.176}, "sites": [["Sr", "4e", 0, 0.161, 0], ["Al", "4c", 0.25, 0.25, 0.4943], ["Al", "4d", 0.1461, 0, 0.5296], ["Al", "4e", 0, 0.3584, 0.4514], ["Cm", "4d", 0.3384, 0, 0.9776], ["O", "2a", 0, 0, 0.6494], ["O", "2b", 0, 0.5, 0.3007], ["O", "4d", 0.1547, 0, 0.1966], ["O", "4e", 0, 0.3695, 0.7868], ["O", "8f", 0.1259, 0.2911, 0.304], ["O", "8f", 0.2166, 0.1231, 0.6882]], "relaxed_in": "r²SCAN", "starting_structure": "a guess, made by putting other elements into another crystal's structure, with its cell estimated from like compounds, by learned potentials and a fit to DFT's volumes"}, "ground_state": {"method": "r²SCAN", "program": "our DFT code", "energy_above_hull_meV_per_atom": 3, "magnetic_order": "antiferromagnetic"}, "run_times": {"this_property": ["Our DFT code, r²SCAN single point with density of states, 2 runs (24 atoms, 80 k-points, 539-point k-mesh for the density of states, spin-polarised): 4.4 to 4.5 min each on 16 vCPUs (Intel Xeon).", "Of these, the runs added for the analysis of the shells (methods run: r²SCAN) used 71 vCPU-minutes.", "Of these, the runs added for the analysis of the band edges (methods run: r²SCAN) used 72 vCPU-minutes.", "A calculation may also rest on runs that weren't added for it."]}}